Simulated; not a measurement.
{"formula": "LaInOSe2", "space_group": "Aem2", "property": "lattice thermal conductivity", "of": {"temperature_K": 300}, "method": {"name": "harmonic phonons by finite displacements in r²SCAN", "program": "Our DFT code for the forces and phonopy 4.13 for the interpolation, with our own scripts for the force constants and sums", "known_error": "In our tests of r²SCAN, 11 of 136 crystals with a measured structure had an imaginary mode, and in 7 crystals whose lowest mode was at 20i to 73i cm⁻¹, VASP's lay within 9 cm⁻¹ of it."}, "notes": ["The remaining notes are on the crystal's structure and ground state.", "The gap in r²SCAN is typically 20 to 30% too narrow, by our tests."], "caution": "Some of these results are doubtful; see the notes after them.", "values": {"conductivity_W_per_m_K": null}, "structure": {"cell": {"a": 13.417, "b": 5.831, "c": 5.927}, "sites": [["La", "4c", 0.0899, 0.25, 0], ["In", "4c", 0.3907, 0.25, 0.4379], ["O", "4a", 0, 0, 0.2483], ["Se", "4c", 0.2059, 0.25, 0.5009], ["Se", "4c", 0.4134, 0.25, 0.9843]], "relaxed_in": "r²SCAN", "starting_structure": "a guess, made by putting other elements into another crystal's structure, and relaxing or resizing it with learned potentials"}, "ground_state": {"method": "r²SCAN", "program": "our DFT code", "energy_above_hull_meV_per_atom": 0, "magnetic_order": "none"}, "notes_on_the_results": {"notes": ["No conductivity was calculated, since the Boltzmann equation needs every phonon to be real.", "There are imaginary modes at 4 of the 6 wavevectors that were calculated. The lowest calculated mode is 41i cm⁻¹ at Γ. It has 71% of its kinetic energy on In and 22% on Se, and moves the atoms mostly along b. In moves furthest. So the crystal would distort at 0 K, unless zero-point motion prevents it. Heat can make such a structure stable, which harmonic phonons can't show."]}, "run_times": {"this_property": ["Our DFT code, r²SCAN single point, 21 runs (10 atoms, 128 k-points): 23 to 48 s each on 4 vCPUs (AMD EPYC), summing to 14 min.", "Our DFT code, r²SCAN single point, 60 runs (20 atoms, 64 k-points): 12 to 83 s each on 16 vCPUs, summing to 24 min.", "Our DFT code, r²SCAN DFPT permittivity and Born charges with their ground state (10 atoms, 120 k-points, further k-points of its own for the field's response): 36 s on 16 vCPUs (AMD EPYC).", "phonopy, phonon spectrum and thermal properties from given force constants (10 atoms): 2 s on 4 vCPUs (AMD EPYC).", "phonopy, phonon density of states from given force constants (10 atoms): 2 s on 4 vCPUs (AMD EPYC).", "Together these used 7.5 vCPU-hours."]}}